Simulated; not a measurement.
{"series": "Ordered monolayers: R = 12,12,12-trifluorododecyl; bare Rh(111); 4.02 molecules per nm²", "what_changes": "the head", "about": "These values are gathered from the members' own records, and the series may have further members that aren't given here. A pair of members is compared in the methods that have both. The methods disagree on it if two put it in opposite orders, each by more than any stated margin, and it's otherwise too close to tell if one is within that margin. Signs are counted likewise. A percentage is null where the mean size is within the margin. Agreement between methods doesn't show that they're right.", "quantities": [{"quantity": "the energy of the equation, per molecule, in eV", "methods_and_checks": ["Plane-wave PAW DFT in VASP 6.6.1, at 0 K with no vibrations. rev-vdW-DF2 relaxed the structures, and r²SCAN+rVV10, optB88-vdW and BEEF-vdW are single points on those. These calculations missed our marks against measured monolayers, as their changes of work function are off by 69 to 87%, mostly too negative, and their energies are unchecked. A second, harder search of 55 random layers found a packing over 0.1 eV lower for 3 of them, by up to 0.3 eV (16%). It moved their changes of work function, which depend strongly on the packing, by about 0.14 eV (12%) on average, and by up to 1.6 eV."], "members": [{"member": "R–COOH → RCOO* + ½ H₂", "rev-vdW-DF2": -1.86, "r²SCAN+rVV10": -2.09, "optB88-vdW": -2.39, "BEEF-vdW": -1.48}, {"member": "R–PO(OH)₂ → RPO₃H* + ½ H₂", "rev-vdW-DF2": -2.44, "r²SCAN+rVV10": -2.78, "optB88-vdW": -3.01, "BEEF-vdW": -1.78}, {"member": "R–SH → RS* + ½ H₂", "rev-vdW-DF2": -3.03, "r²SCAN+rVV10": -3.28, "optB88-vdW": -3.42, "BEEF-vdW": -2.4}], "agreement": {"margin": 0.1, "all methods": {"on_each_member's_sign": {"agree": 3, "disagree": 0}, "on_each_pair's_order": {"agree": 3, "disagree": 0}}, "r²SCAN+rVV10 against rev-vdW-DF2": {"on_each_member's_sign": {"agree": 3, "disagree": 0}, "on_each_pair's_order": {"agree": 3, "disagree": 0}, "mean_difference": -0.273, "mean_absolute_difference_as_percent_of_the_mean_size": 11.2, "mean_absolute_difference_in_changes_between_members_as_percent_of_their_mean_size": 9.4}, "optB88-vdW against rev-vdW-DF2": {"on_each_member's_sign": {"agree": 3, "disagree": 0}, "on_each_pair's_order": {"agree": 3, "disagree": 0}, "mean_difference": -0.497, "mean_absolute_difference_as_percent_of_the_mean_size": 20.3, "mean_absolute_difference_in_changes_between_members_as_percent_of_their_mean_size": 15.4}, "BEEF-vdW against rev-vdW-DF2": {"on_each_member's_sign": {"agree": 3, "disagree": 0}, "on_each_pair's_order": {"agree": 3, "disagree": 0}, "mean_difference": 0.557, "mean_absolute_difference_as_percent_of_the_mean_size": 22.8, "mean_absolute_difference_in_changes_between_members_as_percent_of_their_mean_size": 23.9}}}, {"quantity": "the change of work function, in eV", "methods_and_checks": ["Plane-wave PAW DFT in VASP 6.6.1, at 0 K with no vibrations. rev-vdW-DF2 relaxed the structures, and r²SCAN+rVV10, optB88-vdW and BEEF-vdW are single points on those. These calculations missed our marks against measured monolayers, as their changes of work function are off by 69 to 87%, mostly too negative, and their energies are unchecked. A second, harder search of 55 random layers found a packing over 0.1 eV lower for 3 of them, by up to 0.3 eV (16%). It moved their changes of work function, which depend strongly on the packing, by about 0.14 eV (12%) on average, and by up to 1.6 eV."], "members": [{"member": "R–COOH → RCOO* + ½ H₂", "rev-vdW-DF2": -0.21, "r²SCAN+rVV10": -0.15, "optB88-vdW": -0.17, "BEEF-vdW": 0.0}, {"member": "R–PO(OH)₂ → RPO₃H* + ½ H₂", "rev-vdW-DF2": -0.7, "r²SCAN+rVV10": -0.61, "optB88-vdW": -0.66, "BEEF-vdW": -0.49}, {"member": "R–SH → RS* + ½ H₂", "rev-vdW-DF2": -0.4, "r²SCAN+rVV10": -0.33, "optB88-vdW": -0.37, "BEEF-vdW": -0.21}], "agreement": {"margin": 0.3, "all methods": {"on_each_member's_sign": {"agree": 1, "disagree": 0, "too_close_to_tell": 2}, "on_each_pair's_order": {"agree": 1, "disagree": 0, "too_close_to_tell": 2}}, "r²SCAN+rVV10 against rev-vdW-DF2": {"on_each_member's_sign": {"agree": 2, "disagree": 0, "too_close_to_tell": 1}, "on_each_pair's_order": {"agree": 1, "disagree": 0, "too_close_to_tell": 2}, "mean_difference": 0.0733, "mean_absolute_difference_as_percent_of_the_mean_size": 16.8, "mean_absolute_difference_in_changes_between_members_as_percent_of_their_mean_size": 6.1}, "optB88-vdW against rev-vdW-DF2": {"on_each_member's_sign": {"agree": 2, "disagree": 0, "too_close_to_tell": 1}, "on_each_pair's_order": {"agree": 1, "disagree": 0, "too_close_to_tell": 2}, "mean_difference": 0.0367, "mean_absolute_difference_as_percent_of_the_mean_size": 8.4, "mean_absolute_difference_in_changes_between_members_as_percent_of_their_mean_size": 2.0}, "BEEF-vdW against rev-vdW-DF2": {"on_each_member's_sign": {"agree": 1, "disagree": 0, "too_close_to_tell": 2}, "on_each_pair's_order": {"agree": 1, "disagree": 0, "too_close_to_tell": 2}, "mean_difference": 0.203, "mean_absolute_difference_as_percent_of_the_mean_size": 46.6, "mean_absolute_difference_in_changes_between_members_as_percent_of_their_mean_size": 4.1}}}]}